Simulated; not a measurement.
{"title": "Ordered monolayers of R–SH (R = 11-aminoundecyl) on bare Mo(110)", "method": "Plane-wave PAW DFT in VASP 6.6.1, at 0 K with no vibrations. rev-vdW-DF2 relaxed the structures, and r²SCAN+rVV10, optB88-vdW and BEEF-vdW are single points on those. The three vdW-DFs use VASP's recommended PAW datasets at 500 eV, and r²SCAN+rVV10 harder ones at 600 eV. The single points have real-space projectors, a dipole correction and on a metal a finer mesh of k-points than the relaxations. Smearing is Gaussian, of 0.15 eV on a metal and otherwise 0.03, and energies are extrapolated to none. At each density, rigid molecules with extended chains were packed from random starts, the learned potential PET-MAD-S with D3 relaxed and varied the best of those, and DFT relaxed the lowest few. The free molecule is the lowest of up to four conformers, with its chain extended.", "known_errors": "This kind of calculation missed our marks against measured monolayers, each of which was compared at its measured density, or else at the one with the lowest energy per molecule. For 33 layers the change of work function was off by 0.5 to 0.6 eV (69 to 87%, by the functional), mostly too negative, which is about as poor as guessing one value. Only 8 of those were measured from a clean face, and there rev-vdW-DF2 was off by 0.4 eV (56%). The tilts of 22 were off by 23° (109%), mostly too large. The thicknesses of 13 were off by 18%, and the densities of 18 by 19%, both mostly too small. The energies are unchecked. A second, harder search of 55 random layers found a packing over 0.1 eV lower for 3 of them, by up to 0.3 eV (16%). It moved their changes of work function, which depend strongly on the packing, by about 0.14 eV (12%) on average, and by up to 1.6 eV. Finer k-points moved 16 layers' energies by at most 0.02 eV (0.3% on average). The layer is a perfect crystal with at most three molecules in its cell, on a flat face. So small a cell can space the heads unevenly, which overstates a layer's crowding. A real layer has disordered chains, domains and pinholes, and may rebuild the face, as thiolates do on Cu, Ag and Au by binding adatoms. The search started from the stated form of the head, with acidic protons free to move, so another form may be lower. No barrier to forming the layer, or to its falling apart, was calculated. The energies leave out the entropy that a gas loses on binding, and any solvent, so they don't by themselves say which density forms. ", "face": {"name": "bare Mo(110)", "made": "The slab was cut from the bulk crystal, with 4 atomic layers. The lowest 2 are held at the bulk's places. It keeps the lattice constants of r²SCAN+rVV10, and was relaxed again in each layer's own cell."}, "molecule": {"formula": "C₁₁H₂₅NS", "smiles": "SCCCCCCCCCCCN", "R": "11-aminoundecyl"}, "equation": "R–SH → RS* + ½ H₂", "notation": "* marks what is on the face, and a negative energy is downhill from the clean face and the gas. A tilt is from the face's normal, and the thickness runs from the clean face's highest atom to each molecule's highest, both other than H, and is averaged over the cell's molecules. The change of work function is that of the vacuum level over the face, against that under the slab.", "layers": [{"molecules_per_nm²": 4.77, "area_per_molecule_Å²": 21.0, "molecules_in_the_cell": 1, "k_points": "9×10", "energy_of_the_equation_per_molecule_eV": {"rev-vdW-DF2": -3.4, "r²SCAN+rVV10": -3.6, "optB88-vdW": -3.74, "BEEF-vdW": -2.89}, "energy_per_area_in_rev-vdW-DF2_eV_per_nm²": -16.2, "change_of_work_function_eV": {"rev-vdW-DF2": -2.18, "r²SCAN+rVV10": -2.27, "optB88-vdW": -2.13, "BEEF-vdW": -2.01}, "work_function_of_the_clean_slab_eV": {"rev-vdW-DF2": 4.83, "r²SCAN+rVV10": 4.76, "optB88-vdW": 4.85, "BEEF-vdW": 4.79}, "tilt_of_each_tail_degrees": [34], "thickness_Å": 14.6, "gauche_bonds_within_the_cell's_tails": 0, "each_molecule's_bonds_to_the_face_Å": ["S–Mo 2.45, S–Mo 2.48, S–Mo 2.49"], "packings_relaxed_with_the_potential": 55, "DFT's_other_packings_above_it_eV_per_molecule": [0.03, 0.07]}, {"molecules_per_nm²": 4.09, "area_per_molecule_Å²": 24.5, "molecules_in_the_cell": 2, "k_points": "4×9", "energy_of_the_equation_per_molecule_eV": {"rev-vdW-DF2": -3.45, "r²SCAN+rVV10": -3.66, "optB88-vdW": -3.76, "BEEF-vdW": -2.97}, "energy_per_area_in_rev-vdW-DF2_eV_per_nm²": -14.1, "change_of_work_function_eV": {"rev-vdW-DF2": -2.45, "r²SCAN+rVV10": -2.52, "optB88-vdW": -2.42, "BEEF-vdW": -2.28}, "work_function_of_the_clean_slab_eV": {"rev-vdW-DF2": 4.83, "r²SCAN+rVV10": 4.77, "optB88-vdW": 4.86, "BEEF-vdW": 4.8}, "tilt_of_each_tail_degrees": [45, 43], "thickness_Å": 13.0, "gauche_bonds_within_the_cell's_tails": 0, "each_molecule's_bonds_to_the_face_Å": ["S–Mo 2.42, S–Mo 2.46, S–Mo 2.49", "S–Mo 2.39, S–Mo 2.41, S–Mo 2.65, S–Mo 2.78"], "packings_relaxed_with_the_potential": 78, "DFT's_other_packings_above_it_eV_per_molecule": [0.07, 0.07]}, {"molecules_per_nm²": 3.58, "area_per_molecule_Å²": 28.0, "molecules_in_the_cell": 1, "k_points": "7×9", "energy_of_the_equation_per_molecule_eV": {"rev-vdW-DF2": -3.5, "r²SCAN+rVV10": -3.66, "optB88-vdW": -3.8, "BEEF-vdW": -3.05}, "energy_per_area_in_rev-vdW-DF2_eV_per_nm²": -12.5, "change_of_work_function_eV": {"rev-vdW-DF2": -2.39, "r²SCAN+rVV10": -2.46, "optB88-vdW": -2.36, "BEEF-vdW": -2.22}, "work_function_of_the_clean_slab_eV": {"rev-vdW-DF2": 4.82, "r²SCAN+rVV10": 4.76, "optB88-vdW": 4.85, "BEEF-vdW": 4.79}, "tilt_of_each_tail_degrees": [50], "thickness_Å": 11.7, "gauche_bonds_within_the_cell's_tails": 0, "each_molecule's_bonds_to_the_face_Å": ["S–Mo 2.45, S–Mo 2.48, S–Mo 2.48"], "packings_relaxed_with_the_potential": 71, "DFT's_other_packings_above_it_eV_per_molecule": [0.09, 0.1]}], "between_the_densities": {"molecules_per_nm²_with_the_lowest_energy_per_molecule": {"rev-vdW-DF2": 3.58, "r²SCAN+rVV10": 3.58, "optB88-vdW": 3.58, "BEEF-vdW": 3.58}, "one_density_is_within_0.05_eV_of_the_lowest_in_every_method": true, "energy_of_each_added_molecule_eV": {"from 3.58 to 4.09 per nm²": {"rev-vdW-DF2": -3.1, "r²SCAN+rVV10": -3.6, "optB88-vdW": -3.4, "BEEF-vdW": -2.4}, "from 4.09 to 4.77 per nm²": {"rev-vdW-DF2": -3.1, "r²SCAN+rVV10": -3.3, "optB88-vdW": -3.6, "BEEF-vdW": -2.4}}, "note": "An added molecule's energy is a small difference between two layers, which magnifies their errors several times."}, "structure_of_one_layer": {"molecules_per_nm²": 4.77, "cell_Å": [[0.908, 5.134, 0.0], [-3.63, 2.567, 0.0], [0.0, 0.0, 42.0]], "atoms_Å": ["Mo -2.72 3.85 1.00 held", "Mo -1.82 5.13 3.22 held", "Mo -1.83 1.28 5.44", "Mo -0.91 2.58 7.62", "Mo 0.00 3.85 1.00 held", "Mo 0.00 0.00 3.22 held", "Mo -2.72 3.86 5.45", "Mo -1.82 5.14 7.63", "Mo -1.82 1.28 1.00 held", "Mo -0.91 2.57 3.22 held", "Mo 0.00 3.85 5.46", "Mo -0.00 0.01 7.62", "S 0.41 3.54 9.45", "C 1.00 2.89 11.11", "C -0.06 1.99 11.72", "C 0.27 1.58 13.15", "C -0.81 0.72 13.81", "C -0.51 0.35 15.26", "C -1.59 -0.49 15.92", "C -1.30 -0.83 17.38", "C -2.39 -1.68 18.04", "C -2.11 -2.01 19.50", "C -3.23 -2.81 20.16", "C -2.96 -3.13 21.63", "N -4.15 -3.77 22.24", "H 1.19 3.79 11.72", "H 1.95 2.37 10.93", "H -1.04 2.51 11.70", "H -0.18 1.10 11.07", "H 1.24 1.03 13.17", "H 0.44 2.49 13.77", "H -1.78 1.26 13.76", "H -0.97 -0.20 13.21", "H 0.46 -0.18 15.31", "H -0.36 1.28 15.84", "H -1.73 -1.43 15.34", "H -2.56 0.04 15.85", "H -1.16 0.10 17.95", "H -0.33 -1.37 17.44", "H -3.36 -1.14 17.96", "H -2.53 -2.62 17.47", "H -1.94 -1.07 20.07", "H -1.15 -2.57 19.57", "H -3.38 -3.76 19.61", "H -4.18 -2.26 20.09", "H -2.76 -2.19 22.18", "H -2.05 -3.76 21.71", "H -4.34 -4.66 21.77", "H -3.96 -4.00 23.22"]}, "run_times": ["rev-vdW-DF2 relaxation of a molecule in VASP, with the learned potential PET-MAD-S choosing the steps, 3 runs (38 atoms): 354 to 620 s each on 32 vCPUs (AMD EPYC, Intel Xeon).", "single points of a molecule in VASP, in rev-vdW-DF2, optB88-vdW, BEEF-vdW (38 atoms): 423 s on 32 vCPUs (AMD EPYC).", "single points of a molecule in VASP, in r²SCAN+rVV10 (38 atoms): 360 s on 32 vCPUs (AMD EPYC).", "rev-vdW-DF2 relaxation of a molecule in VASP, with the learned potential PET-MAD-S choosing the steps (2 atoms): 160 s on 8 vCPUs (AMD EPYC).", "single points of a molecule in VASP, in rev-vdW-DF2, optB88-vdW, BEEF-vdW (2 atoms): 206 s on 8 vCPUs (AMD EPYC).", "single points of a molecule in VASP, in r²SCAN+rVV10 (2 atoms): 183 s on 8 vCPUs (AMD EPYC).", "search over packings with the learned potential PET-MAD-S and D3, 2 runs (49 to 53 atoms): 227 to 331 s each on 16 vCPUs (AMD EPYC).", "rev-vdW-DF2 relaxation in VASP, with the learned potential PET-MAD-S choosing the steps, 12 runs (12 to 49 atoms): 832 to 3,658 s each on 16 vCPUs (AMD EPYC, Intel Xeon).", "single points in VASP, in rev-vdW-DF2, optB88-vdW, BEEF-vdW, 7 runs (12 to 49 atoms): 2,136 to 5,576 s each on 16 vCPUs (AMD EPYC).", "single points in VASP, in r²SCAN+rVV10, 6 runs (12 to 102 atoms): 1,374 to 9,760 s each on 32 vCPUs (AMD EPYC, Intel Xeon).", "single points in VASP, in rev-vdW-DF2, with spin (49 atoms): 887 s on 16 vCPUs (AMD EPYC).", "search over packings with the learned potential PET-MAD-S and D3 (102 atoms): 625 s on 32 vCPUs (AMD EPYC).", "rev-vdW-DF2 relaxation in VASP, with the learned potential PET-MAD-S choosing the steps, 6 runs (53 to 102 atoms): 1,464 to 4,110 s each on 32 vCPUs (AMD EPYC, Intel Xeon).", "single points in VASP, in rev-vdW-DF2, optB88-vdW, BEEF-vdW, 5 runs (53 to 102 atoms): 1,654 to 5,265 s each on 32 vCPUs (AMD EPYC).", "single points in VASP, in rev-vdW-DF2, with spin, 2 runs (53 to 102 atoms): 659 to 1,144 s each on 32 vCPUs (AMD EPYC)."]}